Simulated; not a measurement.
{"formula": "Th5Sb4As", "space_group": "R-3m", "property": "Bader charges", "method": {"name": "r²SCAN+rVV10, with Bader's analysis of the density", "program": "our DFT code", "known_error": "In our tests on over 100 crystals, our DFT code's and VASP's mean charges of an element differed by 0.01 e in the median, and by about 0.3 e at most, in perchlorates, where our DFT code's match a calculation with all the electrons."}, "notes": ["Sites are numbered by element in the order of the structure's list, and are given only where an element's atoms differ by 0.05 e or more.", "A Bader charge is not an oxidation state: in a salt it's usually smaller, and in an alloy it also counts how the atoms share the space.", "Our own script averages the atoms' charges, and gives any maximum of the density on a bond between two like atoms of a non-metal or metalloid to those atoms.", "Electrons between the atoms, as in an electride, count as an atom's unless the density has a maximum there.", "The values leave out spin–orbit coupling."], "structure": {"cell": {"a": 4.418, "c": 54.892}, "sites": [["Th", "3a", 0, 0, 0], ["Th", "6c", 0, 0, 0.1957], ["Th", "6c", 0, 0, 0.4016], ["Sb", "6c", 0, 0, 0.1026], ["Sb", "6c", 0, 0, 0.2991], ["As", "3b", 0, 0, 0.5]], "relaxed_in": "r²SCAN+rVV10", "starting_structure": "a guess, made by putting other elements into another crystal's structure, and relaxing or resizing it with learned potentials"}, "values": {"mean_charges_e": {"Th": 1.72, "Sb": -1.68, "As": -1.87}, "charges_of_unlike_sites_e": {"Th1": 1.7, "Th2": 1.75, "Th3": 1.71}, "mean_basin_volumes_Å3": {"Th": 25.3, "Sb": 38.0, "As": 30.9}}, "ground_state": {"method": "r²SCAN+rVV10", "program": "our DFT code", "energy_above_hull_meV_per_atom": 8, "magnetic_order": "none"}, "run_times": {"this_property": ["Our DFT code, r²SCAN+rVV10 single point with Bader charges (10 atoms, 361 k-points): 18 s on 16 vCPUs (Intel Xeon)."]}}